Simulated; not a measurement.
{"subject": "The ideal tensile strength of the Σ3 (111)[1-10] symmetric tilt boundary of Mo (bcc), with B as an interstitial", "series": ["Tensile strength of the Σ3 (111)[1-10] symmetric tilt boundary of Mo (bcc) with guests, at 5.8 atoms per nm²", "Tensile strength of grain boundaries of Mo (bcc) with B"], "method": "Plane-wave PAW DFT in VASP 6.6.1 (our patched build, which its runs name), at 0 K, without vibrations or spin–orbit coupling. A periodic bicrystal is stretched along its boundaries' normal, with its width held at the bulk's and no shear strain, and its atoms are relaxed at each step. The strength is the highest normal stress on that path. r²SCAN, PBEsol and RPBE each have a path of their own, on their own lattice and with their own random shaking. The cell is too small for a crack or a dislocation to start locally, so this is an ideal strength, far above a real one. The cell has 30 sites, is 4.5 Å across at its narrowest, and has two equivalent boundaries about 14 Å apart. Their starting form was proposed by a search on potentials, relaxed by DFT in our DFT code, and scaled to VASP's lattice. Strains count from that clean cell's height. Each boundary has one B atom for every 0.17 nm², started at the site that was lowest for it in a wider cell, though another may be lower at this coverage. Whether so much would gather there isn't tested. A large guest's path starts compressed, and that of a small one on a site may start stretched. The clean boundary is pulled in the same cell, which may be wider than its smallest repeat, and so weaker. The steps are of 3% strain, until the stress has fallen by a fifth, or for three steps after its highest. A bicrystal goes on past such a fall while it has slid more than it has opened, and for up to six steps after its highest while its stress is rising again. Two more, of 1.5% and 0.75%, then start from the highest point so far, and from any earlier peak that it fell a fifth from. Each step's start is shaken by 0.02 Å, and relaxed without symmetry, by an optimiser of ours, to 0.008 eV/Å, or until its stress is 30% under the highest. So a stress that is marked as not fully relaxed shows only where we stopped, and might have fallen to nothing. No test for saddles follows, and the highest point usually lies slightly past an instability. The datasets are B and Mo_sv, the cutoff is 450 eV, and the Gaussian smearing is 0.15 eV. The bicrystal's mesh is 7×7×1. Stresses are corrected for the basis's own (Pulay) stress, which was found from the bulk's energies, and is +0.2 GPa in r²SCAN. The k-points that are listed for the lattice's runs are counted before the crystal's symmetry reduced them. The paths have no spin. r²SCAN's highest point is also solved from a start with parallel moments on its transition metals, though a rough first run in PBEsol can remove weak ones.", "known_errors": "In our tests, other shaking and a finer k-mesh changed 15 strengths of six boundaries by a median 2%, but one by over 10% (Cu with Bi), and moved Cu's stresses before the peak by up to 9% of its strength, and Al's by about 5%. Merely rerunning an Ir boundary that rearranges changed its strength by up to 12%. Doubling the cell's narrow side lowered the strength of Mo's Σ5 (310) by 11%, and made the Σ3 (111) of Mo and W give way sooner too, but didn't change that of NiAl's Σ5 (310). A second code, our DFT code, with the unstretched cell's height and shear relaxed, gave seven r²SCAN strengths from 5% lower to 0.5% higher. ", "lab_check": "This sort passed its lab check, of the sign of a guest's effect in metals, but with no margin. By the median of two or three boundaries, r²SCAN had the right sign for 36 of 37 pairs of guest and metal that mechanical tests find embrittled, and for 4 of 6 that they find strengthened. Three of those six changes are within 2% of zero, and it wrongly has Th weaken Ir by about 30%. Two more pairs had too few values. Most of the measurements are loose, and the strengths' sizes are unchecked.", "the_clean_boundary": {"strain_percent_and_stress_GPa": {"r²SCAN": [[0.0, -0.2], [3.0, 8.7], [6.0, 16.4], [9.0, 22.6], [12.0, 27.7], [15.0, 31.9], [18.0, 35.0], [21.0, 37.6], [21.75, 38.1], [22.5, 25.2, "not fully relaxed"], [24.0, 24.1, "not fully relaxed"]], "PBEsol": [[0.0, -0.6], [3.0, 9.4], [6.0, 17.3], [9.0, 23.7], [12.0, 28.9], [15.0, 33.1], [18.0, 36.3], [21.0, 38.6], [22.5, 39.5], [23.25, 27.5, "not fully relaxed"], [24.0, 25.2, "not fully relaxed"]], "RPBE": [[0.0, -0.8], [3.0, 7.9], [6.0, 15.0], [9.0, 20.7], [12.0, 25.3], [15.0, 29.1], [18.0, 31.9], [21.0, 33.9], [21.75, 22.1, "not fully relaxed"], [22.5, 23.5, "not fully relaxed"], [24.0, 22.9, "not fully relaxed"]]}, "strength_GPa": {"r²SCAN": 38.1, "PBEsol": 39.5, "RPBE": 33.9}, "r²SCAN_at_the_highest_stress": {"mean_sideways_stress_GPa": 26.0, "shear_stress_on_the_plane_GPa": 0.0}, "r²SCAN_structures": {"most_stretched_bond": {"atoms": "Mo–Mo", "length_A": {"at_0_percent": 2.86, "at_the_highest_stress": 3.7}, "its_nearer_atom_from_a_boundary_A": 0.0}, "roomiest_hole": {"at_0_percent": {"radius_to_the_nearest_nucleus_A": 2.1, "that_atom's_first_distance_from_a_boundary_A": 2}, "at_the_highest_stress": {"radius_to_the_nearest_nucleus_A": 2.5, "that_atom's_first_distance_from_a_boundary_A": 0}, "at_24_percent_not_fully_relaxed": {"radius_to_the_nearest_nucleus_A": 3.3, "that_atom's_first_distance_from_a_boundary_A": 0}}, "largest_sideways_slip_between_neighbours_A": {"at_the_highest_stress": 0.3, "at_24_percent_not_fully_relaxed": 0.3}}}, "the_boundary_with_B": {"strain_percent_and_stress_GPa": {"r²SCAN": [[0.0, -11.6], [3.0, 2.0], [6.0, 13.0], [9.0, 21.5], [12.0, 27.0], [15.0, 30.9], [18.0, 33.9], [19.5, 34.9], [20.25, 24.3, "not fully relaxed"], [21.0, 23.4, "not fully relaxed"]], "PBEsol": [[0.0, -9.7], [3.0, 3.1], [6.0, 13.0], [9.0, 21.8], [12.0, 28.0], [15.0, 31.9], [18.0, 35.2], [18.75, 23.9, "not fully relaxed"], [19.5, 21.8, "not fully relaxed"], [21.0, 23.1, "not fully relaxed"], [24.0, 22.4, "not fully relaxed"], [27.0, 22.6, "not fully relaxed"]], "RPBE": [[0.0, -8.4], [3.0, 3.1], [6.0, 12.3], [9.0, 19.5], [12.0, 24.7], [15.0, 28.4], [16.5, 29.9], [17.25, 19.4, "not fully relaxed"], [18.0, 21.3], [21.0, 17.6, "not fully relaxed"], [24.0, 17.6, "not fully relaxed"]]}, "strength_GPa": {"r²SCAN": 34.9, "PBEsol": 35.2, "RPBE": 29.9}, "r²SCAN_at_the_highest_stress": {"mean_sideways_stress_GPa": 23.8, "shear_stress_on_the_plane_GPa": 0.0}, "r²SCAN_structures": {"most_stretched_bond": {"atoms": "Mo–Mo", "length_A": {"at_0_percent": 2.94, "at_the_highest_stress": 4.3}, "its_nearer_atom_from_a_boundary_A": 0.0}, "roomiest_hole": {"at_0_percent": {"radius_to_the_nearest_nucleus_A": 1.8, "that_atom's_first_distance_from_a_boundary_A": 1}, "at_the_highest_stress": {"radius_to_the_nearest_nucleus_A": 2.2, "that_atom's_first_distance_from_a_boundary_A": 0}, "at_21_percent_not_fully_relaxed": {"radius_to_the_nearest_nucleus_A": 2.6, "that_atom's_first_distance_from_a_boundary_A": 0}}, "largest_sideways_slip_between_neighbours_A": {"at_the_highest_stress": 0.1, "at_21_percent_not_fully_relaxed": 0.2}}}, "result": {"strength_GPa": {"r²SCAN": 34.9, "PBEsol": 35.2, "RPBE": 29.9}, "change_from_the_clean_boundary_percent": {"r²SCAN": -8.4, "PBEsol": -11.1, "RPBE": -11.7}, "agreement": "The methods span 15% of the highest strength. In PBEsol and RPBE it's weaker than the clean boundary. In r²SCAN it's within 10% of the clean boundary, which is too close to tell."}, "structure": {"about": "The bicrystal at its highest stress, relaxed in r²SCAN, in Cartesian Å. Its boundaries began near 0.5 and 0.0 of its height.", "cell": [[4.462, 0.0, 0.0], [2.231, 3.864, 0.0], [0.0, 0.0, 33.281]], "atoms": ["Mo 3.36 1.95 -0.65", "Mo 1.11 0.62 1.52", "Mo 5.58 3.20 2.46", "Mo 3.34 1.91 3.64", "Mo 1.11 0.63 4.57", "Mo 5.57 3.20 5.75", "Mo 3.34 1.91 6.70", "Mo 1.11 0.63 7.84", "Mo 5.58 3.20 8.81", "Mo 3.34 1.91 9.95", "Mo 1.11 0.63 10.90", "Mo 5.58 3.20 12.08", "Mo 3.35 1.91 13.01", "Mo 1.12 0.63 14.18", "Mo 5.58 3.20 15.13", "Mo 3.36 1.95 17.31", "Mo 5.59 3.23 18.05", "Mo 1.13 0.66 19.25", "Mo 3.36 1.94 20.15", "Mo 5.59 3.23 21.32", "Mo 1.13 0.66 22.29", "Mo 3.36 1.94 23.43", "Mo 5.59 3.23 24.40", "Mo 1.13 0.66 25.53", "Mo 3.36 1.94 26.50", "Mo 5.59 3.23 27.64", "Mo 1.13 0.66 28.61", "Mo 3.36 1.94 29.79", "Mo 5.59 3.23 30.68", "Mo 1.13 0.65 31.88", "B 1.13 0.67 16.79", "B 5.60 3.25 -0.14"]}, "run_times": ["r²SCAN stresses of the perfect crystal, for its lattice, in VASP (1 atoms): 109 s on 16 vCPUs (AMD EPYC).", "PBEsol stresses of the perfect crystal, for its lattice, in VASP (1 atoms): 48 s on 16 vCPUs (AMD EPYC).", "RPBE stresses of the perfect crystal, for its lattice, in VASP (1 atoms): 51 s on 16 vCPUs (AMD EPYC).", "r²SCAN relaxation in VASP, 21 runs (30 to 32 atoms): 820 to 3,585 s each on 32 vCPUs (AMD EPYC, Intel Xeon).", "r²SCAN single point from other starting moments in VASP, 2 runs (30 to 32 atoms): 1,262 to 1,549 s each on 32 vCPUs (AMD EPYC).", "PBEsol relaxation in VASP, 23 runs (30 to 32 atoms): 409 to 3,812 s each on 32 vCPUs (AMD EPYC, Intel Xeon).", "RPBE relaxation in VASP, 22 runs (30 to 32 atoms): 385 to 4,360 s each on 32 vCPUs (AMD EPYC, Intel Xeon)."]}